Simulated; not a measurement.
{"formula": "Ra3PaO6", "space_group": "R-3", "property": "plasma frequency and Fermi velocity", "method": {"name": "r²SCAN", "program": "The DFT code and BoltzTraP2 26.3.1", "known_error": "In our tests on 28 metals, its plasma frequencies missed the measured ones by 13% in the median and were mostly too high, most of all in the magnets Fe and FeSn, at 1.7 and 2.6 times the measured."}, "notes": ["BoltzTraP2 interpolated the bands from 672 irreducible k-points. The sums over the Fermi surface are at 300 K, without spin–orbit coupling. The plasma frequency is Drude's, unscreened. All electrons are taken to have one mean free path λ, which isn't calculated. Correlations that make electrons heavier are left out.", "In reality an actinide's 5f bands are much changed by spin–orbit coupling and by correlation, which are left out, so these figures are only a rough guide wherever those bands reach the Fermi level.", "These are the figures of the magnetic order that is given, and can change much with that order.", "The remaining notes are on the crystal's structure and ground state.", "Nearly all the compounds of Ra from which the hull is built are copies of like elements' compounds, so a missing competing phase is likelier than usual.", "Few compounds of Pa have been made, so a missing competing phase is likelier than usual.", "The ground state's two gaps alone don't show whether spin–orbit coupling has inverted the bands.", "Without a U, r²SCAN can turn an insulating oxide or halide with moments into a metal.", "r²SCAN can give a metal moments that are too large, or that the real one lacks, and can choose the wrong order."], "caution": "The crystal's structure or ground state is in some doubt; see the notes after the results.", "structure": {"cell": {"a": 10.866, "c": 12.927}, "sites": [["Ra", "18f", 0.0334, 0.2666, 0.2153], ["Pa", "3a", 0, 0, 0], ["Pa", "3b", 0, 0, 0.5], ["O", "18f", 0.0227, 0.1649, 0.8952], ["O", "18f", 0.0256, 0.1822, 0.4134]], "relaxed_in": "r²SCAN", "starting_structure": "a guess, made by putting other elements into another crystal's structure, with its cell estimated from like compounds, by learned potentials and a fit to DFT's volumes"}, "values": {"plasma_frequency_eV": 0.38, "rms_fermi_velocity_1e5_m_per_s": 0.52, "resistivity_times_mean_free_path_1e-16_ohm_m2": 180, "lowest_plasma_frequency_eV": 0.35, "highest_plasma_frequency_eV": 0.4, "resistivity_times_mean_free_path_along_best_axis_1e-16_ohm_m2": 171, "resistivity_times_mean_free_path_along_worst_axis_1e-16_ohm_m2": 201, "spin_polarisation_of_current_percent": -100}, "ground_state": {"method": "r²SCAN", "program": "dft", "energy_above_hull_meV_per_atom": 44, "magnetic_order": "ferromagnetic", "kind_of_order_is_decided_in_this_method": false}, "notes_on_the_results": {"notes": ["The plasma frequency is 0.40 eV in the ab plane and 0.35 along c, with a root mean square of 0.38.", "The resistivity times λ is 171 × 10⁻¹⁶ Ω m² in the ab plane and 201 along c, with a harmonic mean of 180.", "The mean plasma frequency is 0.00 eV for the majority spin and 0.38 eV for the minority spin, which add in squares. In these sums the two spins have 0.00 and 0.46 states per eV and atom. With one relaxation time, the current's spin polarisation is 100%, in favour of the minority spin.", "The remaining notes are on the crystal's structure and ground state.", "The magnetic order is undecided, since a rougher run with opposed spins, which are slight within the atomic spheres, ended near or below parallel spins and wasn't followed up."]}, "run_times": {"this_property": ["r²SCAN single point with band energies, 8 runs (20 atoms, 250 k-points, spin-polarised): from 2.5 min (bands at 336 k-points) to 7.5 min (bands at 320 k-points) on 16 vCPUs, summing to 38 min.", "BoltzTraP2, band interpolation and Boltzmann transport, 4 runs (20 atoms): from 3 s (18 bands, 35 irreducible k-points) to 5 s (18 bands, 672 irreducible k-points) on 4 vCPUs (Intel Xeon), summing to 14 s.", "Together these used 10 vCPU-hours."]}}